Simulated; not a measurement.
{"formula": "LiAl(IO3)4", "space_group": "P-1", "property": "Bader charges", "method": {"name": "r²SCAN+rVV10, with Bader's analysis of the density", "program": "our DFT code", "known_error": "In our tests on over 100 crystals, our DFT code's and VASP's mean charges of an element differed by 0.01 e in the median, and by about 0.3 e at most, in perchlorates, where our DFT code's match a calculation with all the electrons."}, "notes": ["Sites are numbered by element in the order of the structure's list, and are given only where an element's atoms differ by 0.05 e or more.", "A Bader charge is not an oxidation state: in a salt it's usually smaller, and in an alloy it also counts how the atoms share the space.", "Our own script averages the atoms' charges, and gives any maximum of the density on a bond between two like atoms of a non-metal or metalloid to those atoms.", "The values leave out spin–orbit coupling.", "The remaining notes are on the crystal's structure and ground state.", "The gap in r²SCAN+rVV10 is typically 20 to 30% too narrow, by our tests."], "values": {"mean_charges_e": {"Li": 0.91, "Al": 2.61, "I": 2.75, "O": -1.21}, "charges_of_unlike_sites_e": {"I1": 2.71, "I2": 2.78, "O1": -1.28, "O2": -1.15, "O3": -1.27, "O4": -1.13, "O5": -1.28, "O6": -1.14}, "mean_basin_volumes_Å3": {"Li": 3.0, "Al": 3.2, "I": 15.7, "O": 14.7}}, "structure": {"cell": {"a": 4.766, "b": 6.23, "c": 8.278, "alpha": 85.79, "beta": 90, "gamma": 88.24}, "sites": [["Li", "1a", 0, 0, 0], ["Al", "1c", 0, 0.5, 0], ["I", "2i", 0.0043, 0.7882, 0.6619], ["I", "2i", 0.494, 0.7206, 0.2486], ["O", "2i", 0.1394, 0.7376, 0.872], ["O", "2i", 0.1912, 0.0384, 0.6173], ["O", "2i", 0.233, 0.2861, 0.9051], ["O", "2i", 0.2514, 0.6094, 0.5692], ["O", "2i", 0.2658, 0.5192, 0.1679], ["O", "2i", 0.3037, 0.9589, 0.1697]], "relaxed_in": "r²SCAN+rVV10", "starting_structure": "a guess, made by putting other elements into another crystal's structure, and relaxing or resizing it with learned potentials"}, "ground_state": {"method": "r²SCAN+rVV10", "program": "our DFT code", "energy_above_hull_meV_per_atom": 0, "magnetic_order": "none"}, "run_times": {"this_property": ["Our DFT code, r²SCAN+rVV10 single point with Bader charges (18 atoms, 160 k-points): 18 s on 16 vCPUs (AMD EPYC)."]}}